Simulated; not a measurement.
{"property": "binding of a point defect to a dislocation", "host": "Mo", "host_structure": "bcc", "dislocation": "⟨100⟩ edge dislocation", "burgers_vector": "⟨100⟩, 3.13 Å long", "line": "⟨011⟩", "glide_plane": "{011}", "defect": "Cu in place of Mo", "series": ["Substitutes for Mo, and its vacancy, at the ⟨100⟩ edge dislocation in Mo, by defect", "Cu in place of Mo at the dislocations of Mo, by dislocation", "Substitutional Cu at the ⟨100⟩ edge dislocation in bcc elements, by host"], "definition": "The defect's energy in the perfect crystal less that at its best place found at the core, each over the same cell without it, so that a positive value means attraction. The defect is defined by the atoms added and removed, and may take any shape.", "cell": "A periodic cell of 588 atoms, 8.9 Å long along the line, has two straight dislocations of opposite sign. Each lies 20 Å from the nearest other, and the cell was strained to cancel its mean normal stresses across the line, which leaves shear stresses of up to 0.5 GPa. One dislocation takes the defect.", "method": "Plane-wave PAW DFT in our DFT code, at 0 K, with no vibrations or spin–orbit coupling. Every run has a cutoff of 330 eV (the middle of its fade, and below the program's default for many elements) and Gaussian smearing of 0.25 eV. PBEsol relaxed the structures, at its own lattice. The values in r²SCAN and RPBE are single points on those, scaled to each one's own volume. Each supercell's energy follows our DFT code's search for lower electronic states, magnetic ones included. The reference is a perfect supercell of 252 atoms with the same length along the line. Forces are under 0.02 eV/Å, with the atoms over 11 Å across the line from the defect held, on a 1×1×2 k-mesh that is shifted by a quarter step. Half-shifted meshes of 2×2×7 and 3×3×7 in the two cells, run from the same moments with no new search, change PBEsol's binding by +0.01 eV, which is added to each method's value. They also decide between places within 0.08 eV.", "search": "At the core the learned potential PET-MAD made 47 relaxations, from unlike sites and from random leaps. DFT relaxed 4 structures: the lowest of those and some sites picked for their strain or bonding. The perfect crystal was searched likewise, with 1 in DFT.", "known_errors": "This kind of calculation narrowly missed its check against measurements. r²SCAN gave 9 of 13 bindings within a factor of 1.5 (median error 18%), while H in Al, N in Fe, O in Ta and Ag in Al were 36 to 70% too weak. Differences between like cases had 13 of 16 signs right, but a median error of 53%, where 50% was allowed. That covers only the hosts Al, Fe, Ni, Cu, Ag, Ta and W. In a test with embedded-atom potentials, this cell bound a vacancy 3% more strongly in W and 0% more strongly in Fe than a cell over twice as wide. In 5 DFT repeats, a line at least half as long again changed the binding by 0.015 eV (3%) on average. In 11 random cases, a search twice as wide and from another seed changed none by over 0.03 eV (3%). On nine bindings in Al, Cu, Mo and W, eight of them in smaller cells, r²SCAN in VASP differed by 0.012 eV (2%) on average, and by at most 0.035 eV (9%). On 27 in Al, Nb and Ta it differed by 0.029 eV (4%) on average, and most for Fe, whose moments differed too: by 0.12 eV (14%) in Ta, and by 0.23 eV in Nb, where our DFT code found no binding. In 58 tests of r²SCAN, PBEsol and RPBE on small cells, these settings gave forces within 0.5% of those at 600 eV with the default cores.", "binding_energy_eV": {"PBEsol": 1.66, "r²SCAN": 1.71, "RPBE": 1.48}, "agreement": "All find attraction. They span 0.23 eV, or 14% of their mean size.", "by_place": {"about": "PBEsol's binding at each unlike place that it relaxed, on the relaxations' mesh, plus the finer meshes' change of the best place's binding. So the other rows can be 0.1 eV off.", "columns": ["x from the core's middle (Å)", "y", "the clean site's volume (% over the crystal's)", "nearest atoms", "binding (eV)"], "rows": [[0.8, -1.5, -6.2, "11 Mo at 2.51–3.01 Å", 1.66], [-0.7, -1.4, 1.6, "11 Mo at 2.53–3.05 Å", 1.38], [0.8, 1.4, 23.7, "9 Mo at 2.53–3.14 Å", 0.51], [3.9, -14.6, -0.3, "14 Mo at 2.71–3.11 Å", 0.02, "between the dislocations"]]}, "structures_in_PBEsol": {"about": "Of the main states. Atoms are given in Å from the guest, with z along the line, and at the core y normal to {011}. The crystal's nearest neighbours are 2.71 Å apart. A Löwdin charge depends on its basis, and suits only a comparison of the two places.", "clean_core": {"atoms_unlike_the_crystal's_by_common_neighbour_analysis_in_4.43_ang_of_line": {"other": 12}}, "at_the_core": {"ang_from_the_core's_middle": 1.7, "side": "the extra half-plane's (compressed)", "clean_site's_Voronoi_volume_percent_over_the_crystal's": -6.2, "nearest_atoms": "11 Mo at 2.51–3.01 Å", "ang_off_its_site": 0.08, "host_atoms_that_moved_over_0.3_bonds": 0, "Lowdin_charge_e": 0.62, "moment_added_to_the_cell_muB": 0.0, "atoms": ["Cu 0.00 0.00 0.00", "Mo 0.46 2.46 0.00", "Mo -1.51 -2.02 0.00", "Mo 1.48 -2.07 0.00", "Mo 1.30 0.22 -2.22", "Mo 1.30 0.22 2.22", "Mo -1.35 0.32 2.19", "Mo -1.35 0.32 -2.19", "Mo 2.66 0.35 0.00", "Mo -2.66 0.47 0.00", "Mo -0.01 -2.07 -2.18", "Mo -0.01 -2.07 2.18", "Mo 2.23 2.57 -2.21", "Mo 2.23 2.57 2.21"]}, "in_the_perfect_crystal": {"nearest_atoms": "14 Mo at 2.73–3.08 Å", "ang_off_its_site": 0.0, "host_atoms_that_moved_over_0.3_bonds": 0, "Lowdin_charge_e": 0.59, "moment_added_to_the_cell_muB": 0.0, "atoms": ["Cu 0.00 0.00 0.00", "Mo -1.57 0.00 -2.23", "Mo -1.57 -2.23 0.00", "Mo -1.58 2.23 0.00", "Mo 1.58 2.23 0.00", "Mo 1.57 0.00 2.23", "Mo 1.58 -2.23 0.00", "Mo 1.58 0.00 -2.23", "Mo -1.57 0.00 2.23", "Mo 0.00 -2.18 -2.18", "Mo -3.08 0.00 0.00", "Mo 0.00 2.18 -2.18", "Mo 0.00 2.18 2.18", "Mo 0.00 -2.18 2.18", "Mo 3.08 0.00 0.00"]}}, "run_times": ["PBEsol relaxation of the host alone in the dipole's cell, with a search for lower electronic states, in our DFT code (588 atoms): 166 s on one H200.", "a search of a defect's sites and shapes, with the learned potential PET-MAD, 2 runs (252 to 588 atoms): 106 to 238 s each on 16 vCPUs (AMD EPYC).", "PBEsol relaxation of the defect in the dipole's cell, with a search for lower electronic states, in our DFT code, 4 runs (588 atoms): 167 to 230 s each on one H100.", "PBEsol single point of the host alone in the dipole's cell, on a finer mesh, in our DFT code (588 atoms): 70 s on one H200.", "PBEsol single point of the defect in the dipole's cell, on a finer mesh, in our DFT code (588 atoms): 91 s on one H100.", "r²SCAN single point of the defect in the dipole's cell, with a search for lower electronic states, in our DFT code (588 atoms): 262 s on one H100.", "r²SCAN single point of the host alone in the dipole's cell, with a search for lower electronic states, in our DFT code (588 atoms): 254 s on one H200.", "RPBE single point of the defect in the dipole's cell, with a search for lower electronic states, in our DFT code (588 atoms): 150 s on one H100.", "RPBE single point of the host alone in the dipole's cell, with a search for lower electronic states, in our DFT code (588 atoms): 136 s on one H200.", "PBEsol relaxation of the host alone in the perfect supercell, with a search for lower electronic states, in our DFT code (252 atoms): 1,207 s on 16 vCPUs (AMD EPYC).", "PBEsol relaxation of the defect in the perfect supercell, with a search for lower electronic states, in our DFT code (252 atoms): 37 s on one H100.", "PBEsol single point of the host alone in the perfect supercell, on a finer mesh, in our DFT code (252 atoms): 23 s on one H200.", "PBEsol single point of the defect in the perfect supercell, on a finer mesh, in our DFT code (252 atoms): 31 s on one H100.", "r²SCAN single point of the defect in the perfect supercell, with a search for lower electronic states, in our DFT code (252 atoms): 58 s on one H100.", "r²SCAN single point of the host alone in the perfect supercell, with a search for lower electronic states, in our DFT code (252 atoms): 2,073 s on 16 vCPUs (AMD EPYC).", "RPBE single point of the defect in the perfect supercell, with a search for lower electronic states, in our DFT code (252 atoms): 36 s on one H100.", "RPBE single point of the host alone in the perfect supercell, with a search for lower electronic states, in our DFT code (252 atoms): 1,298 s on 16 vCPUs (AMD EPYC)."]}